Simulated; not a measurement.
{"formula": "ScCm(BO3)2", "space_group": "R-3", "property": "effective masses", "method": {"name": "r²SCAN without spin–orbit coupling or phonons, as the bare bands' conductivity masses, averaged over each edge's carriers at 300 K", "program": "The DFT code and BoltzTraP2 26.3.1", "known_error": "We have no test on magnets or on bands as narrow as its electrons', whose masses depend strongly on the functional, and whose real carriers often hop as small polarons."}, "notes": ["A carrier's mass is the harmonic mean over directions.", "The distance to the next band is the least at one k-point, among the states within 0.1 eV of the edge.", "A density-of-states mass is that of one band with both spins which would hold as many carriers.", "The moments are held in their order, which a real crystal may have lost at 300 K. Another order, even of nearly the same energy, can halve or double a heavy mass.", "Values are capped at 50 mₑ. A heavier mass is only rough, and the interpolation's noise can make it far too light.", "In reality an actinide's 5f bands are much changed by spin–orbit coupling and by correlation, which are left out, so the figures for any edge that is made of them are only a rough guide.", "Coordinates of k are in the reciprocal axes of the conventional cell.", "The remaining notes are on the crystal's structure and ground state.", "Nearly all the compounds of Cm from which the hull is built are copies of like elements' compounds, so a missing competing phase is likelier than usual.", "The gap in r²SCAN is typically 20 to 30% too narrow, by our tests.", "With spin–orbit coupling a gap in r²SCAN is usually too narrow, so it needn't be nearer the real one than the gap without.", "r²SCAN can choose the wrong magnetic order, or give one to a crystal that really has none."], "caution": "Some of these results are doubtful; see the notes after them.", "structure": {"cell": {"a": 4.936, "c": 16.248}, "sites": [["Sc", "3a", 0, 0, 0], ["Cm", "3b", 0, 0, 0.5], ["B", "6c", 0, 0, 0.2571], ["O", "18f", 0.0327, 0.2938, 0.7446]], "relaxed_in": "r²SCAN", "starting_structure": "a guess, made by putting other elements into another crystal's structure, with its cell estimated from like compounds, by learned potentials and a fit to DFT's volumes"}, "values": {"electron_mass_mₑ": "over 50", "electron_masses_by_direction_mₑ": {"in the ab plane": "over 50", "along c": "over 50"}, "electron_density_of_states_mass_mₑ": 22, "effective_density_of_conduction_states_at_300_K_per_cm3": 2.5e+21, "conduction_bottom_at": "Γ", "distance_to_the_next_conduction_band_of_its_spin_eV": 0.02, "distance_to_the_conduction_bottom_of_the_other_spin_eV": 0.4, "hole_mass_mₑ": 1.9, "hole_masses_by_direction_mₑ": {"in the ab plane": 1.6, "along c": 3.4}, "hole_density_of_states_mass_mₑ": 2.5, "effective_density_of_valence_states_at_300_K_per_cm3": 9.8e+19, "valence_top_at": "zone-boundary point k = (0, 0.5, 1)", "distance_to_the_next_valence_band_of_its_spin_eV": 0.3, "distance_to_the_valence_top_of_the_other_spin_eV": 0.91}, "ground_state": {"method": "r²SCAN", "program": "dft", "energy_above_hull_meV_per_atom": 11, "magnetic_order": "ferromagnetic", "kind_of_order_is_decided_in_this_method": false}, "notes_on_the_results": {"notes": ["Electrons, whose edge lies at Γ: 95 mₑ in the ab plane and 76 along c, with a harmonic mean of 88. Their density-of-states mass, that of one band with both spins which would hold as many carriers as all their valleys do, is 21.7 mₑ. At the edge's own wavevector, the next band of its spin lies 0.09 eV higher. Among the states within 0.1 eV of the edge, that vertical distance falls to about 0.02 eV. The other spin's edge lies about 0.40 eV higher.", "HSE06 puts the conduction bottom at zone-boundary point k = (0, 0.5, 1), so the electrons' masses may differ from these.", "The remaining notes are on the crystal's structure and ground state.", "The magnetic order is undecided, since the lowest states are too close to rank with confidence.", "The gap depends on the order: in r²SCAN and on the same k-points, another state, with opposed spins and no net moment, has a gap that is 0.12 eV wider."]}, "run_times": {"this_property": ["r²SCAN single point with band energies, 5 runs (10 atoms, 8×8×8 k-mesh, spin-polarised): from 23 s (bands at 114 k-points) to 52 s (bands at 295 k-points) on 16 vCPUs (Intel Xeon), summing to 2.6 min.", "BoltzTraP2, band interpolation and Boltzmann transport (10 atoms, 11 bands, 561 irreducible k-points): 15 s on 4 vCPUs (Intel Xeon).", "Together these used 43 vCPU-minutes."]}}